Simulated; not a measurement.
{"material": "amorphous Si₇₉Sr₂₁ oxynitride with 23% N", "family": "silicate, aluminate and oxynitride glasses", "design": {"Al": 0, "Mg": 0, "Sr": 21, "La": 0, "Y": 0, "Sc": 0, "Ta": 0, "Ti": 0, "nitrogen": 23}, "nominal_atomic_percent": {"Si": 30.32, "Sr": 8.06, "O": 47.45, "N": 14.17}, "method": "One small cell of this glass, which a learned potential quenched from the melt. r²SCAN in the DFT code relaxed the atoms without spin, in a cell whose volume the potential had set, and HSE06 was run on the result. A gap lies between a cell's highest filled and lowest empty levels at Γ, so tail and defect states count. The formation energy is from the elements' crystals and O₂ and N₂ molecules, with no correction. The quench is many orders of magnitude faster than any real melt's, and the glass has no hydrogen or pores, so a deposited film may be denser or lighter. This composition may crystallise, unmix or lose nitrogen when it is really melted.", "check_against_measurements": "None of these values has been checked against measurements.", "atoms_in_the_cell": {"N": 12, "O": 39, "Si": 25, "Sr": 7}, "shows_crystalline_order": false, "formation_energy_ev_per_atom": -2.52, "r2scan_gap_ev": 3.702, "hse06_gap_ev": 4.616, "relaxation": {"converged": true, "steps": 10, "energy_change_ev": -0.192, "largest_force_left_ev_per_angstrom": 0.053}, "structure_from_the_learned_potential": {"cubic_cell_side_angstrom": 10.508, "positions_angstrom": {"N": [[6.247, 3.965, 3.174], [9.954, 6.481, 2.776], [5.29, 10.38, 6.996], [7.121, 6.394, 8.963], [4.038, 1.908, 6.361], [7.61, 7.826, 1.748], [7.138, 9.038, 4.335], [3.016, 10.016, 7.937], [7.065, 2.066, 7.274], [7.916, 4.145, 5.464], [5.177, 1.631, 2.079], [4.74, 10.394, 10.158]], "O": [[0.767, 5.747, 4.826], [4.623, 6.206, 2.419], [0.844, 3.918, 1.649], [5.273, 8.267, 8.651], [6.692, 1.663, 10.24], [10.392, 1.811, 2.667], [6.656, 10.138, 1.574], [2.318, 7.808, 0.771], [8.923, 1.539, 9.063], [6.111, 1.632, 4.766], [6.538, 6.288, 4.758], [0.833, 9.112, 9.37], [7.934, 1.844, 2.882], [0.934, 8.251, 4.389], [3.08, 5.025, 8.962], [0.621, 3.757, 9.054], [6.069, 4.948, 0.564], [0.061, 0.163, 4.558], [8.822, 1.556, 5.151], [0.253, 1.79, 0.029], [8.633, 5.569, 0.653], [9.07, 7.261, 5.293], [5.064, 4.244, 5.57], [7.84, 9.186, 8.849], [7.712, 3.884, 9.289], [0.629, 9.413, 6.768], [2.647, 10.213, 5.267], [2.43, 4.047, 5.882], [7.128, 7.798, 6.762], [0.991, 5.626, 7.356], [0.821, 6.317, 9.723], [10.038, 7.968, 0.585], [0.784, 1.047, 8.155], [3.913, 3.92, 1.612], [3.11, 6.609, 6.005], [9.63, 2.989, 7.276], [8.958, 10.094, 2.728], [3.446, 2.789, 3.865], [2.383, 1.721, 1.674]], "Si": [[1.511, 5.105, 8.857], [9.02, 7.001, 1.495], [3.684, 2.446, 2.287], [3.6, 0.234, 6.497], [7.48, 2.296, 8.964], [7.535, 9.19, 2.714], [6.38, 2.18, 3.229], [1.911, 5.599, 6.0], [5.263, 4.819, 1.98], [1.105, 9.652, 5.185], [4.636, 9.844, 8.597], [5.73, 1.424, 6.372], [10.362, 7.019, 4.263], [10.436, 2.278, 8.843], [6.93, 7.951, 8.416], [0.867, 2.34, 1.436], [7.399, 7.625, 5.126], [5.728, 0.7, 0.696], [1.352, 10.035, 8.137], [7.37, 5.272, 10.148], [3.73, 3.25, 5.39], [8.394, 2.736, 6.223], [1.007, 7.803, 10.383], [6.485, 4.656, 4.759], [9.353, 0.94, 3.618]], "Sr": [[2.13, 5.814, 2.214], [5.043, 8.004, 0.852], [9.191, 4.111, 2.861], [9.053, 10.213, 0.2], [8.569, 10.057, 6.651], [9.057, 5.523, 7.376], [4.73, 5.924, 7.568]]}}, "structure_relaxed_by_dft": {"cubic_cell_side_angstrom": 10.508, "positions_angstrom": {"N": [[6.23, 3.986, 3.18], [9.919, 6.516, 2.776], [5.295, 10.396, 6.98], [7.14, 6.443, 8.961], [4.036, 1.908, 6.362], [7.641, 7.904, 1.645], [7.114, 9.009, 4.29], [3.04, 10.011, 7.932], [7.093, 2.049, 7.29], [7.886, 4.126, 5.465], [5.216, 1.662, 2.073], [4.755, 10.414, 10.167]], "O": [[0.592, 5.662, 4.851], [4.622, 6.233, 2.446], [0.884, 3.932, 1.696], [5.269, 8.302, 8.667], [6.718, 1.668, 10.232], [10.429, 1.852, 2.742], [6.646, 10.171, 1.589], [2.353, 7.726, 0.764], [8.97, 1.647, 9.17], [6.13, 1.656, 4.786], [6.475, 6.267, 4.772], [0.902, 9.034, 9.361], [7.95, 1.885, 2.899], [0.896, 8.189, 4.458], [3.124, 5.064, 8.826], [0.743, 3.68, 9.116], [6.065, 5.034, 0.586], [0.071, 0.109, 4.556], [8.84, 1.539, 5.158], [0.324, 1.736, 0.134], [8.631, 5.575, 0.651], [8.997, 7.251, 5.315], [5.029, 4.245, 5.594], [7.856, 9.216, 8.754], [7.662, 3.928, 9.287], [0.644, 9.409, 6.784], [2.653, 10.196, 5.261], [2.361, 4.002, 5.792], [7.021, 7.826, 6.734], [0.953, 5.545, 7.344], [0.848, 6.251, 9.702], [10.082, 7.922, 0.557], [0.781, 0.995, 8.234], [3.919, 3.944, 1.591], [2.958, 6.582, 5.859], [9.63, 3.031, 7.25], [8.957, 10.12, 2.734], [3.518, 2.795, 3.848], [2.425, 1.724, 1.705]], "Si": [[1.558, 5.069, 8.82], [9.02, 7.013, 1.466], [3.728, 2.472, 2.271], [3.614, 0.227, 6.486], [7.505, 2.332, 8.983], [7.542, 9.213, 2.683], [6.402, 2.209, 3.241], [1.807, 5.53, 5.954], [5.25, 4.854, 1.988], [1.115, 9.613, 5.201], [4.654, 9.887, 8.604], [5.732, 1.45, 6.389], [10.287, 6.996, 4.287], [0.021, 2.23, 8.999], [6.914, 7.98, 8.396], [0.922, 2.356, 1.518], [7.322, 7.61, 5.117], [5.746, 0.726, 0.695], [1.379, 9.994, 8.158], [7.351, 5.317, 10.151], [3.707, 3.241, 5.381], [8.413, 2.729, 6.225], [1.047, 7.722, 10.375], [6.451, 4.635, 4.777], [9.382, 0.949, 3.632]], "Sr": [[2.163, 5.854, 2.36], [5.004, 8.018, 0.865], [9.209, 4.128, 2.853], [9.044, 10.134, 0.173], [8.538, 10.005, 6.543], [9.036, 5.492, 7.35], [4.66, 6.092, 7.395]]}}, "run_times": ["a learned potential's quench at 7 K/ps in LAMMPS, 4 melts to a run, 4 runs (396 atoms): 3,442 to 4,117 s each on 4 vCPUs (AMD EPYC).", "a learned potential's quench of 6 small cells in LAMMPS (83 atoms): 273 s on 4 vCPUs (AMD EPYC).", "r²SCAN relaxation, 6 runs (76 to 83 atoms): 41 to 82 s each on 16 vCPUs (AMD EPYC, Intel Xeon).", "r²SCAN single point, 6 runs (76 to 83 atoms): 9 to 15 s each on 16 vCPUs (Intel Xeon).", "HSE06 single point, 6 runs (76 to 83 atoms): 10 to 40 s each on 16 vCPUs (AMD EPYC, Intel Xeon)."]}